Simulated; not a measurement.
{"material": "C2/m CuAl(001) on R-3m CuGaO₂(01-12)", "family": "metals on semiconductors and insulators", "design": {"substrate": "CuGaO2", "film": "CuAl", "fit": 1}, "method": "One abrupt interface between two stoichiometric slabs in vacuum, at 0 K, with the film strained to the substrate. Indices are on the axes of each space group's standard setting. Each crystal was relaxed beforehand in r²SCAN+rVV10 in VASP. The learned potential PET-MAD ranked its faces and endings, and with D3 chose the arrangement, and but for magnetic metals and some other magnets set the film's thinning and inner displacements and each slab's far face, which DFT holds as they are. r²SCAN+rVV10 in our DFT code (PAW, 480 eV, dipole correction) relaxed up to 6 Å on each side of the interface, and the same atoms of each slab alone, for up to three pairs of endings. The values are those of the pair with the highest work of separation less the cost of its two cuts, which is the potential's less what the bare slabs gain in DFT. Band edges are those of the unstrained bulk crystals in HSE06, plus any spin–orbit shift from r²SCAN in VASP, lined up by the atoms' potentials in each slab's middle, and followed to the interface along any field there.", "check_against_measurements": {"summary": "The barriers were compared with published measurements on 249 pairs, whatever face was measured and with a pair's two barriers related by its measured gap, and were 0.45 eV off for electrons and 0.53 for holes (root mean square), with the largest misses on wide gaps. Their differences between two substrates under one metal beat predicting none, though for electrons only narrowly without the gaps of over 5 eV, but those between two metals on one substrate didn't: they were 0.44 eV off against 0.38, though 70% of those measured at 0.2 eV or more had the right sign. The works were compared with those of 62 pairs, mostly from liquid drops on ceramics or glass and then raised by 28% (the median by which the solid metals' calculated surface energies exceed their liquids' measured surface tensions), and were 0.76 J/m² too high on average, most of all on nitrides, SiC and diamond, and their differences were worse than predicting none (1.04 against 0.54 J/m²). The dipole is unchecked. Where two metals' barriers were calculated to differ by 0.65 eV or more, the measured difference was typically a third of that, so a ranking of metals is the calculation's, and may not hold in real contacts. The 25 electron barriers that were calculated at 0.6 eV or less, with 1.5 eV or more for holes, were 0.5 eV too low on average. About a fifth of the library was added after this comparison: most of its magnets, ordered alloys and semimetals, every crystal of over 24 atoms, and those with Pr, Nd or a noble gas. Eleven electron barriers with those metals, seven of them Cr's, were then 0.77 eV off, or 0.43 without Cr on BN, which was 2.2 eV too low. Three more were stopped unfinished.", "properties": {"electron barrier": {"bar": "missed, with an error in a change of substrate of 0.63 eV, against a bar of 0.40 and 1.31 for predicting no change", "least_change_taken_as_resolved": "0.65 eV"}, "hole barrier": {"bar": "missed, with an error in a change of substrate of 0.80 eV, against a bar of 0.40 and 1.71 for predicting no change", "least_change_taken_as_resolved": "0.8 eV"}}, "failed": {"a barrier's change between two metals on one substrate": "an error of 0.44 eV, against a bar of 0.40 and 0.38 for predicting no change", "work of separation": "an error in a change of 1.04 J/m², against a bar of 0.45 and 0.54 for predicting no change"}}, "known_limit": "Against measurements of liquid metals on crystals with a gap, this method's works of separation did worse than predicting no change. They are those of ideal, clean faces, and can be many times the measured ones, above all on diamond, SiC and nitrides. Our DFT code often warns that a k-mesh, which is shifted off Γ, lacks the crystal's symmetry. For 107 bulk crystals with that warning, the HSE06 gaps were within 0.1 eV of VASP's. Its effect on the slabs is untested.", "warnings": ["Nothing tests how far the two crystals would react in time, or whether this interface could be grown. Other faces, endings or oxygen contents can give very different values."], "substrate": {"formula": "CuGaO2", "space_group": "R-3m", "lattice_lengths_A": [2.96, 2.96, 17.18], "face": "(01-12)", "cells_in_the_ending": 1, "outer_planes_before_relaxing": "O, CuGa at 0.5 Å, O at 1.1 Å, O at 2.5 Å", "on_the_relaxed_bare_face": "each element's outermost atom lies at a depth of 0.0 Å for O, 0.6 Å for Cu and 0.6 Å for Ga", "hse06_gap_eV": 2.44, "r2scan_rvv10_gap_without_spin_orbit_coupling_eV": 1.27, "spin_orbit_coupling_included": true, "bare_ionisation_energy_eV": 5.91, "bare_electron_affinity_eV": 3.47}, "film": {"formula": "CuAl", "space_group": "C2/m", "lattice_lengths_A": [11.932, 4.062, 6.834], "face": "(001)", "cells_in_the_ending": 1, "outer_planes_before_relaxing": "CuAl₂, Cu₂ at 1.3 Å, Al₂ at 2.7 Å", "on_the_relaxed_bare_face": "each element's outermost atom lies at a depth of 0.0 Å for Al and 0.0 Å for Cu", "note": "The lattice lengths are the unstrained crystal's, and the bare levels the strained film's.", "bare_work_function_eV": 3.91}, "fit": "3 cells of CuAl(001) on 4 of CuGaO₂(01-12), with [1-30] along [4-1-3-1], in 70.8 Å² and 234 atoms; the film is strained by −0.8% and −1.9% in the plane and +1.1% along its normal", "values": {"electron_barrier_eV": 0.58, "hole_barrier_eV": 1.86, "work_of_separation_J_per_m2": 1.37, "shortest_distance_across_A": 1.86, "interface_dipole_eV": -0.14}, "standard_errors": {}, "definitions": {"electron_barrier_eV": "The substrate's conduction edge less the Fermi level.", "hole_barrier_eV": "The Fermi level less the substrate's valence edge.", "work_of_separation_J_per_m2": "The energy to part the interface into two relaxed slabs, with the film still strained.", "shortest_distance_across_A": "The shortest distance between an atom of the substrate and one of the film.", "interface_dipole_eV": "How far joining raises the film's levels against the substrate's, from where a common vacuum level puts them."}, "search": ["the learned potential PET-MAD, with D3's dispersion, relaxed 48 placings of 3 pairs of endings, and has a work of separation of 1.56 J/m² for this one", "CuGaO₂ ends, before relaxing and in one cell of its face, in O, CuGa at 0.5 Å, O at 1.1 Å, O at 2.5 Å", "CuAl ends, before relaxing and in one cell of its face, in CuAl₂, Cu₂ at 1.3 Å, Al₂ at 2.7 Å"], "other_endings": ["in the same DFT with CuAl ending in Cu₂, Al₂ at 1.4 Å, Al at 1.7 Å, Cu₂ at 3.0 Å, which ranks 0.20 J/m² behind: electron barrier 0.77 eV, hole barrier 1.67 eV, dipole +0.18 eV and work of separation 1.17 J/m², with a bare work function of 4.42 eV for CuAl and Cu–O nearest across (its joined cell's furthest atom, of Al, moved 0.31 Å)", "in the same DFT with CuAl ending in Cu₂, CuAl₂ at 1.3 Å, Cu₂ at 2.7 Å, which ranks 0.34 J/m² behind: electron barrier 0.85 eV, hole barrier 1.59 eV, dipole +0.48 eV and work of separation 1.13 J/m², with a bare work function of 4.81 eV for CuAl and Cu–O nearest across (its joined cell's furthest atom, of Ga, moved 0.21 Å)"], "bonding": "shortest distance across 1.86 Å (Al–O, the film's atom first); contacts within 1.17 times their covalent radii and 0.7 Å of both atoms' shortest: Al–O 5.7 per nm² at 1.86–1.89 Å, Cu–Ga 2.8 per nm² at 2.43–2.52 Å, Al–Cu 2.8 per nm² at 2.45–2.55 Å, Cu–Cu 2.8 per nm² at 2.60–2.63 Å", "structure": {"cell_A": [[5.92, 5.976, 0.0], [-5.92, 5.976, 0.0], [0.0, 0.0, 51.2]], "symbols": "O Cu Ga O O Cu Ga O O Cu Ga O O Cu Ga O O Cu Ga O O Cu Ga O O Cu Ga O O Cu Ga O O Cu Ga O O Cu Ga O O Cu Ga O O Cu Ga O O Cu Ga O O Cu Ga O O Cu Ga O O Cu Ga O O Cu Ga O O Cu Ga O O Cu Ga O O Cu Ga O O Cu Ga O O Cu Ga O O Cu Ga O O Cu Ga O O Cu Ga O O Cu Ga O O Cu Ga O O Cu Ga O O Cu Ga O O Cu Ga O O Cu Ga O O Cu Ga O O Cu Ga O O Cu Ga O O Cu Ga O O Cu Ga O Cu Cu Al Al Al Cu Cu Al Cu Al Cu Cu Al Al Al Cu Cu Al Cu Al Cu Cu Al Al Al Cu Cu Al Cu Al Cu Cu Al Al Al Cu Cu Al Cu Al Cu Cu Al Al Al Cu Cu Al Cu Al Cu Cu Al Al Al Cu Cu Al Cu Al Cu Cu Al Al Al Cu Cu Al Cu Al Cu Cu Al Al Al Cu Cu Al Cu Al Cu Cu Al Al Al Cu Cu Al Cu Al", "substrate_atoms": 144, "positions_from_the_learned_potential_A": [[-2.96, 7.83, 6.57], [-2.96, 6.06, 7.14], [-1.48, 8.84, 7.16], [0.0, 10.2, 7.53], [-1.48, 8.59, 9.08], [-1.48, 6.81, 9.58], [2.96, 3.85, 9.51], [4.44, 5.04, 10.05], [2.96, 3.35, 11.45], [-2.96, 7.55, 11.98], [4.44, 4.57, 11.98], [-0.0, 11.76, 12.51], [-1.48, 10.06, 13.9], [-1.48, 8.29, 14.43], [2.96, 5.3, 14.43], [-1.48, 6.51, 14.96], [2.96, 4.82, 16.36], [2.96, 3.04, 16.89], [-1.48, 6.03, 16.89], [-0.0, 7.25, 17.42], [4.44, 5.55, 18.82], [-1.48, 9.75, 19.35], [-2.96, 6.77, 19.35], [-1.48, 7.98, 19.88], [-2.96, 6.28, 21.27], [2.96, 4.51, 21.8], [-1.48, 7.5, 21.8], [-0.02, 8.71, 22.36], [-1.48, 6.99, 23.78], [4.44, 5.22, 24.31], [-2.93, 8.22, 24.28], [-1.48, 9.41, 24.94], [-3.0, 7.73, 26.28], [-2.82, 5.9, 27.04], [-1.48, 8.89, 26.96], [0.16, 10.29, 27.25], [-0.0, 1.85, 6.57], [0.0, 0.08, 7.14], [1.48, 2.86, 7.16], [2.96, 4.23, 7.53], [1.48, 2.61, 9.08], [-4.44, 6.81, 9.58], [-0.0, 3.85, 9.51], [1.48, 5.04, 10.05], [0.0, 3.35, 11.45], [-0.0, 1.58, 11.98], [1.48, 4.57, 11.98], [2.96, 5.78, 12.51], [1.48, 4.09, 13.9], [1.48, 2.31, 14.43], [0.0, 5.3, 14.43], [-4.44, 6.51, 14.96], [0.0, 4.82, 16.36], [0.0, 3.04, 16.89], [-4.44, 6.03, 16.89], [-2.96, 7.25, 17.42], [1.48, 5.55, 18.82], [1.48, 3.78, 19.35], [-0.0, 0.79, 19.35], [1.48, 2.0, 19.88], [0.0, 0.31, 21.27], [-0.0, 4.51, 21.8], [1.48, 1.52, 21.8], [-2.94, 8.71, 22.36], [-4.42, 7.04, 23.72], [1.51, 5.26, 24.2], [-0.02, 2.29, 24.21], [1.5, 3.49, 24.72], [0.08, 1.75, 26.07], [-5.76, 5.95, 26.44], [1.5, 3.05, 26.57], [2.8, 4.32, 27.24], [-0.0, 7.83, 6.57], [0.0, 6.06, 7.14], [1.48, 8.84, 7.16], [-2.96, 4.23, 7.53], [1.48, 8.59, 9.08], [1.48, 6.81, 9.58], [-0.0, 9.82, 9.51], [-4.44, 5.04, 10.05], [0.0, 9.33, 11.45], [0.0, 7.55, 11.98], [-4.44, 4.57, 11.98], [-2.96, 5.78, 12.51], [1.48, 10.06, 13.9], [1.48, 8.29, 14.43], [0.0, 11.28, 14.43], [1.48, 6.51, 14.96], [0.0, 10.79, 16.36], [-0.0, 9.02, 16.89], [1.48, 6.03, 16.89], [2.96, 7.25, 17.42], [-4.44, 5.55, 18.82], [1.48, 9.75, 19.35], [-0.0, 6.77, 19.35], [1.48, 7.98, 19.88], [0.0, 6.28, 21.27], [-0.0, 10.49, 21.8], [1.48, 7.5, 21.8], [2.97, 8.72, 22.32], [1.46, 7.04, 23.72], [-4.47, 5.26, 24.2], [-0.03, 8.22, 24.28], [1.45, 9.47, 24.72], [0.04, 7.73, 26.29], [-0.14, 5.9, 27.06], [1.46, 9.02, 26.58], [-3.02, 3.94, 27.4], [2.96, 7.83, 6.57], [2.96, 6.06, 7.14], [-1.48, 2.86, 7.16], [0.0, 4.23, 7.53], [-1.48, 2.61, 9.08], [4.44, 6.81, 9.58], [-2.96, 3.85, 9.51], [-1.48, 5.04, 10.05], [-2.96, 3.35, 11.45], [2.96, 7.55, 11.98], [-1.48, 4.57, 11.98], [-0.0, 5.78, 12.51], [-1.48, 4.09, 13.9], [-1.48, 2.31, 14.43], [-2.96, 5.3, 14.43], [4.44, 6.51, 14.96], [-2.96, 4.82, 16.36], [-2.96, 3.04, 16.89], [4.44, 6.03, 16.89], [-0.0, 1.27, 17.42], [-1.48, 5.55, 18.82], [-1.48, 3.78, 19.35], [2.96, 6.77, 19.35], [-1.48, 2.0, 19.88], [2.96, 6.28, 21.27], [-2.96, 4.51, 21.8], [-1.48, 1.52, 21.8], [-0.01, 2.74, 22.32], [4.44, 7.0, 23.72], [-1.48, 5.22, 24.35], [2.98, 8.27, 24.21], [-1.48, 3.45, 24.87], [2.88, 7.73, 26.06], [2.79, 5.96, 26.44], [-1.48, 2.6, 26.89], [0.05, 3.94, 27.41], [0.98, 5.21, 44.63], [2.6, 3.21, 44.56], [-1.23, 5.2, 43.44], [0.62, 3.21, 43.34], [2.78, 5.2, 43.02], [-1.08, 3.21, 41.7], [0.53, 5.2, 41.69], [-1.8, 9.19, 40.45], [2.69, 5.2, 40.41], [1.26, 3.21, 40.39], [-1.06, 3.22, 39.14], [0.56, 5.2, 39.06], [2.64, 5.22, 37.82], [-1.3, 5.2, 37.59], [0.68, 3.2, 37.36], [2.76, 3.22, 36.12], [4.37, 5.2, 36.04], [2.07, 5.2, 34.78], [0.64, 3.21, 34.75], [-0.8, 5.2, 34.73], [2.8, 3.21, 33.46], [4.41, 5.21, 33.42], [0.56, 3.2, 32.2], [2.58, 5.22, 31.92], [-1.36, 5.21, 31.75], [0.72, 5.21, 30.48], [2.22, 3.23, 30.43], [-0.05, 3.3, 29.17], [4.47, 7.2, 29.05], [3.02, 5.07, 28.94], [0.98, 9.19, 44.63], [2.6, 7.2, 44.56], [-1.23, 9.19, 43.44], [0.62, 7.2, 43.34], [-3.14, 3.21, 43.02], [-1.08, 7.2, 41.7], [0.53, 9.19, 41.69], [4.12, 7.2, 40.45], [2.69, 9.19, 40.41], [1.26, 7.19, 40.39], [-1.06, 7.2, 39.14], [0.56, 9.18, 39.06], [2.64, 9.2, 37.82], [-1.3, 9.19, 37.59], [0.68, 7.18, 37.36], [2.76, 7.21, 36.12], [-1.55, 3.21, 36.04], [2.07, 9.19, 34.78], [0.64, 7.2, 34.75], [-0.8, 9.19, 34.73], [2.83, 7.19, 33.48], [-1.51, 3.21, 33.41], [0.61, 7.18, 32.19], [2.54, 9.16, 31.96], [-1.34, 9.18, 31.8], [0.73, 9.21, 30.47], [2.31, 7.17, 30.29], [0.06, 7.22, 29.23], [-1.47, 5.39, 29.32], [-2.88, 3.3, 29.14], [0.98, 1.22, 44.63], [-3.32, 5.2, 44.56], [4.69, 7.2, 43.44], [0.62, 11.18, 43.34], [-3.14, 7.2, 43.02], [4.84, 5.2, 41.7], [0.53, 1.22, 41.69], [-1.8, 5.21, 40.45], [-3.23, 7.2, 40.41], [-4.66, 5.2, 40.39], [4.86, 5.21, 39.14], [0.56, 1.21, 39.06], [-3.28, 7.21, 37.82], [4.62, 7.2, 37.59], [0.68, 11.17, 37.36], [-3.16, 5.21, 36.12], [-1.55, 7.19, 36.04], [-3.85, 7.2, 34.78], [0.64, 11.18, 34.75], [-0.8, 1.22, 34.73], [-3.12, 5.21, 33.45], [-1.51, 7.19, 33.43], [0.55, 11.21, 32.19], [-3.38, 7.21, 31.93], [4.53, 7.2, 31.65], [0.68, 1.19, 30.34], [-3.67, 5.21, 30.45], [-0.03, 11.04, 28.96], [-1.48, 9.03, 29.41], [-3.02, 7.22, 29.14]], "relaxed_positions_A": [[-2.96, 7.83, 6.57], [-2.96, 6.06, 7.14], [-1.48, 8.84, 7.16], [0.0, 10.2, 7.53], [-1.48, 8.59, 9.08], [-1.48, 6.81, 9.58], [2.96, 3.85, 9.51], [4.44, 5.04, 10.05], [2.96, 3.35, 11.45], [-2.96, 7.55, 11.98], [4.44, 4.57, 11.98], [0.0, 11.76, 12.51], [-1.48, 10.06, 13.9], [-1.48, 8.29, 14.43], [2.96, 5.3, 14.43], [-1.48, 6.51, 14.96], [2.96, 4.82, 16.36], [2.96, 3.04, 16.89], [-1.48, 6.03, 16.89], [0.0, 7.25, 17.42], [4.44, 5.55, 18.82], [-1.48, 9.75, 19.35], [-2.96, 6.77, 19.35], [-1.48, 7.98, 19.88], [-2.96, 6.28, 21.27], [2.96, 4.51, 21.8], [-1.48, 7.5, 21.8], [-0.02, 8.71, 22.34], [-1.48, 7.0, 23.76], [4.44, 5.22, 24.3], [-2.93, 8.21, 24.29], [-1.48, 9.42, 24.92], [-3.02, 7.74, 26.26], [-2.82, 5.92, 27.19], [-1.49, 8.88, 26.98], [0.21, 10.31, 27.26], [-0.0, 1.85, 6.57], [0.0, 0.08, 7.14], [1.48, 2.86, 7.16], [2.96, 4.23, 7.53], [1.48, 2.61, 9.08], [-4.44, 6.81, 9.58], [-0.0, 3.85, 9.51], [1.48, 5.04, 10.05], [0.0, 3.35, 11.45], [0.0, 1.58, 11.98], [1.48, 4.57, 11.98], [2.96, 5.78, 12.51], [1.48, 4.09, 13.9], [1.48, 2.31, 14.43], [0.0, 5.3, 14.43], [-4.44, 6.51, 14.96], [0.0, 4.82, 16.36], [0.0, 3.04, 16.89], [-4.44, 6.03, 16.89], [-2.96, 7.25, 17.42], [1.48, 5.55, 18.82], [1.48, 3.78, 19.35], [0.0, 0.79, 19.35], [1.48, 2.0, 19.88], [0.0, 0.31, 21.27], [0.0, 4.51, 21.8], [1.48, 1.52, 21.8], [-2.94, 8.71, 22.34], [-4.43, 7.04, 23.71], [1.5, 5.26, 24.17], [-0.03, 2.3, 24.21], [1.49, 3.5, 24.71], [0.06, 1.74, 26.04], [-5.7, 5.95, 26.43], [1.49, 3.06, 26.57], [2.76, 4.34, 27.26], [-0.0, 7.83, 6.57], [0.0, 6.06, 7.14], [1.48, 8.84, 7.16], [-2.96, 4.23, 7.53], [1.48, 8.59, 9.08], [1.48, 6.81, 9.58], [-0.0, 9.82, 9.51], [-4.44, 5.04, 10.05], [0.0, 9.33, 11.45], [0.0, 7.55, 11.98], [-4.44, 4.57, 11.98], [-2.96, 5.78, 12.51], [1.48, 10.06, 13.9], [1.48, 8.29, 14.43], [0.0, 11.28, 14.43], [1.48, 6.51, 14.96], [0.0, 10.79, 16.36], [0.0, 9.02, 16.89], [1.48, 6.03, 16.89], [2.96, 7.25, 17.42], [-4.44, 5.55, 18.82], [1.48, 9.75, 19.35], [0.0, 6.77, 19.35], [1.48, 7.98, 19.88], [0.0, 6.28, 21.27], [0.0, 10.49, 21.8], [1.48, 7.5, 21.8], [2.96, 8.72, 22.3], [1.46, 7.04, 23.71], [-4.47, 5.26, 24.17], [-0.03, 8.22, 24.29], [1.46, 9.47, 24.72], [0.05, 7.73, 26.28], [-0.11, 5.92, 27.15], [1.47, 9.02, 26.57], [-2.99, 3.85, 27.43], [2.96, 7.83, 6.57], [2.96, 6.06, 7.14], [-1.48, 2.86, 7.16], [0.0, 4.23, 7.53], [-1.48, 2.61, 9.08], [4.44, 6.81, 9.58], [-2.96, 3.85, 9.51], [-1.48, 5.04, 10.05], [-2.96, 3.35, 11.45], [2.96, 7.55, 11.98], [-1.48, 4.57, 11.98], [0.0, 5.78, 12.51], [-1.48, 4.09, 13.9], [-1.48, 2.31, 14.43], [-2.96, 5.3, 14.43], [4.44, 6.51, 14.96], [-2.96, 4.82, 16.36], [-2.96, 3.04, 16.89], [4.44, 6.03, 16.89], [0.0, 1.27, 17.42], [-1.48, 5.55, 18.82], [-1.48, 3.78, 19.35], [2.96, 6.77, 19.35], [-1.48, 2.0, 19.88], [2.96, 6.28, 21.27], [-2.96, 4.51, 21.8], [-1.48, 1.52, 21.8], [-0.0, 2.74, 22.3], [4.44, 7.0, 23.7], [-1.48, 5.22, 24.29], [2.99, 8.28, 24.21], [-1.48, 3.46, 24.8], [2.89, 7.71, 26.04], [2.73, 5.94, 26.41], [-1.48, 2.54, 26.95], [0.04, 3.87, 27.44], [0.97, 5.22, 44.72], [2.59, 3.23, 44.66], [-1.25, 5.22, 43.54], [0.6, 3.23, 43.44], [2.77, 5.22, 43.11], [-1.09, 3.23, 41.8], [0.52, 5.22, 41.78], [-1.82, 9.2, 40.54], [2.68, 5.22, 40.5], [1.25, 3.23, 40.49], [-1.07, 3.23, 39.23], [0.54, 5.21, 39.15], [2.62, 5.23, 37.91], [-1.32, 5.22, 37.69], [0.67, 3.21, 37.46], [2.75, 3.24, 36.22], [4.36, 5.21, 36.13], [2.06, 5.22, 34.87], [0.62, 3.23, 34.85], [-0.81, 5.22, 34.83], [2.79, 3.23, 33.53], [4.42, 5.22, 33.47], [0.57, 3.23, 32.25], [2.59, 5.25, 31.96], [-1.37, 5.24, 31.8], [0.71, 5.22, 30.53], [2.27, 3.26, 30.47], [-0.03, 3.3, 29.22], [4.47, 7.19, 29.1], [3.03, 5.11, 28.96], [0.97, 9.2, 44.72], [2.59, 7.21, 44.66], [-1.25, 9.2, 43.54], [0.6, 7.21, 43.44], [-3.15, 3.23, 43.11], [-1.09, 7.21, 41.8], [0.52, 9.2, 41.78], [4.1, 7.21, 40.54], [2.68, 9.2, 40.5], [1.25, 7.21, 40.49], [-1.07, 7.22, 39.23], [0.54, 9.2, 39.15], [2.62, 9.22, 37.91], [-1.32, 9.2, 37.69], [0.67, 7.2, 37.46], [2.75, 7.22, 36.22], [-1.56, 3.22, 36.13], [2.06, 9.2, 34.87], [0.62, 7.21, 34.85], [-0.81, 9.2, 34.83], [2.82, 7.21, 33.57], [-1.5, 3.22, 33.47], [0.62, 7.2, 32.25], [2.54, 9.18, 32.01], [-1.34, 9.18, 31.81], [0.73, 9.23, 30.51], [2.33, 7.18, 30.31], [0.03, 7.24, 29.33], [-1.46, 5.37, 29.34], [-2.88, 3.29, 29.2], [0.97, 1.24, 44.72], [-3.33, 5.22, 44.66], [4.67, 7.21, 43.54], [0.6, 11.2, 43.44], [-3.15, 7.21, 43.11], [4.83, 5.22, 41.8], [0.52, 1.24, 41.78], [-1.82, 5.22, 40.54], [-3.24, 7.21, 40.5], [-4.67, 5.22, 40.49], [4.85, 5.23, 39.23], [0.54, 1.23, 39.15], [-3.3, 7.23, 37.91], [4.6, 7.21, 37.69], [0.67, 11.18, 37.46], [-3.17, 5.23, 36.22], [-1.56, 7.21, 36.13], [-3.86, 7.21, 34.87], [0.62, 11.2, 34.85], [-0.81, 1.24, 34.83], [-3.13, 5.22, 33.55], [-1.5, 7.22, 33.5], [0.57, 11.21, 32.23], [-3.39, 7.21, 31.99], [4.53, 7.23, 31.66], [0.69, 1.21, 30.39], [-3.64, 5.22, 30.47], [0.0, 11.07, 28.98], [-1.46, 9.11, 29.4], [-2.96, 7.25, 29.25]], "largest_force_eV_per_A": 0.078}, "run_times": ["structure search with the learned potential PET-MAD and D3 (234 atoms): 613 s on 16 vCPUs (AMD EPYC).", "r²SCAN+rVV10 potentials and edges of a bulk crystal in our DFT code (4 atoms): 4 s on 16 vCPUs (AMD EPYC).", "HSE06 band edges of a bulk crystal in our DFT code (4 atoms): 13 s on 16 vCPUs (Intel Xeon).", "r²SCAN+rVV10 relaxation of a slab in our DFT code, 7 runs (90 to 234 atoms): 65 to 1,065 s each on 16 vCPUs (AMD EPYC, Intel Xeon).", "r²SCAN+rVV10 single point of a slab in our DFT code, 3 runs (234 atoms): 274 to 541 s each on 60 vCPUs (AMD EPYC, Intel Xeon).", "r²SCAN+rVV10 single point of a slab in our DFT code, 4 runs (90 to 144 atoms): 102 to 282 s each on 16 vCPUs (AMD EPYC, Intel Xeon)."]}